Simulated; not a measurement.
{"material": "Ia-3 Sc₂O₃(110) on Pm-3m CsPbF₃(110)", "family": "junctions of semiconductors and insulators", "design": {"substrate": "CsPbF3", "film": "Sc2O3", "fit": 1}, "method": "One abrupt interface between two stoichiometric slabs in vacuum, at 0 K, with the film strained to the substrate. Indices are on the axes of each space group's standard setting. Each crystal was relaxed beforehand in r²SCAN+rVV10 in VASP. The learned potential PET-MAD ranked its faces and endings, and with D3 chose the arrangement, and but for magnetic metals and some other magnets set the film's thinning and inner displacements and each slab's far face, which DFT holds as they are. r²SCAN+rVV10 in our DFT code (PAW, 480 eV, dipole correction) relaxed up to 6 Å on each side of the interface, and the same atoms of each slab alone, for up to three pairs of endings. The values are those of the pair with the highest work of separation less the cost of its two cuts, which is the potential's less what the bare slabs gain in DFT. Band edges are those of the unstrained bulk crystals in HSE06, plus any spin–orbit shift, lined up by the atoms' potentials in each slab's middle, and followed to the interface along any field there. The spin–orbit shifts of CsPbF₃ are HSE06's own, on that build. They're how far the whole zone's edges move, against the mean potential, when the coupling is turned on.", "check_against_measurements": {"summary": "The valence offsets were compared with published measurements on 103 pairs, whatever face was measured, and the conduction offsets on 40, many of them derived from measured gaps. They were 0.91 and 0.93 eV off (root mean square). Half of the valence offsets were within 0.38 eV, but 19 missed by over 1 eV, and the worst by 3.9 eV. Sorted afterwards, those with a face that is said to be made neutral by a partly filled plane, or with a warning of a field, did no better than predicting no change, and those with a gap of over 6 eV were about 1.2 eV off. The work and the dipole are unchecked. About a fifth of the library was added after this comparison: most of its magnets, ordered alloys and semimetals, every crystal of over 24 atoms, and those with Pr, Nd or a noble gas.", "properties": {"valence offset": {"bar": "missed, with a mean error in a change of 0.92 eV, against a bar of 0.35 and 1.76 for predicting no change", "least_change_taken_as_resolved": "0.95 eV"}, "conduction offset": {"bar": "missed, with a mean error in a change of 0.70 eV, against a bar of 0.35 and 1.42 for predicting no change", "least_change_taken_as_resolved": "0.95 eV"}}}, "warnings": ["Only those faces of Sc₂O₃ that have small cells were tried, so it may have one of lower energy.", "Nothing tests how far the two crystals would react in time, or whether this interface could be grown. Other faces, endings or oxygen contents can give very different values."], "caution": "Some of these results are doubtful; see the notes after them.", "substrate": {"formula": "CsPbF3", "space_group": "Pm-3m", "lattice_lengths_A": [4.801, 4.801, 4.801], "face": "(110)", "cells_in_the_ending": 1, "outer_planes_before_relaxing": "F, CsPbF at 1.7 Å (the cut goes through a plane of F₂, and leaves it partly filled, with F)", "on_the_relaxed_bare_face": "each element's outermost atom lies at a depth of 0.0 Å for F, 0.7 Å for Pb and 1.0 Å for Cs", "hse06_gap_eV": 2.59, "r2scan_rvv10_gap_without_spin_orbit_coupling_eV": 3.04, "spin_orbit_coupling_included": true, "bare_ionisation_energy_eV": 4.85, "bare_electron_affinity_eV": 2.26}, "film": {"formula": "Sc2O3", "space_group": "Ia-3", "lattice_lengths_A": [9.841, 9.841, 9.841], "face": "(110)", "cells_in_the_ending": 1, "outer_planes_before_relaxing": "Sc₃O₃, ScO₃ at 0.4 Å, ScO₃ at 1.8 Å, Sc₃O₂ at 2.1 Å", "on_the_relaxed_bare_face": "each element's outermost atom lies at a depth of 0.0 Å for O and 0.1 Å for Sc", "note": "The lattice lengths are the unstrained crystal's, and the bare levels the strained film's.", "hse06_gap_eV": 5.69, "r2scan_rvv10_gap_without_spin_orbit_coupling_eV": 4.42, "spin_orbit_coupling_included": false, "bare_ionisation_energy_eV": 6.47, "bare_electron_affinity_eV": 0.78}, "fit": "1 cell of Sc₂O₃(110) on 2 of CsPbF₃(110), with [1-11] along [1-11], in 65.2 Å² and 180 atoms; the film is strained by −2.4% and −2.4% in the plane and +2.2% along its normal", "values": {"valence_offset_eV": -1.6, "conduction_offset_eV": 1.49, "work_of_separation_J_per_m2": 0.86, "shortest_distance_across_A": 2.05, "interface_dipole_eV": 0.02, "alignment": "straddling (type I), with the lower conduction edge in CsPbF₃ and the higher valence edge in CsPbF₃"}, "standard_errors": {}, "definitions": {"valence_offset_eV": "The film's valence edge less the substrate's.", "conduction_offset_eV": "The film's conduction edge less the substrate's.", "work_of_separation_J_per_m2": "The energy to part the interface into two relaxed slabs, with the film still strained.", "shortest_distance_across_A": "The shortest distance between an atom of the substrate and one of the film.", "interface_dipole_eV": "How far joining raises the film's levels against the substrate's, from where a common vacuum level puts them."}, "search": ["the learned potential PET-MAD, with D3's dispersion, relaxed 32 placings of 2 pairs of endings, and has a work of separation of 0.92 J/m² for this one", "CsPbF₃ ends, before relaxing and in one cell of its face, in F, CsPbF at 1.7 Å (the cut goes through a plane of F₂, and leaves it partly filled, with F)", "Sc₂O₃ ends, before relaxing and in one cell of its face, in Sc₃O₃, ScO₃ at 0.4 Å, ScO₃ at 1.8 Å, Sc₃O₂ at 2.1 Å"], "other_endings": ["in the same DFT with Sc₂O₃ ending in ScO₃, Sc₃O₂ at 0.4 Å, O at 0.6 Å, Sc₃O₃ at 2.0 Å, which ranks 0.06 J/m² behind: valence offset −1.35 eV, conduction offset +1.74 eV, dipole +0.45 eV and work of separation 0.80 J/m², with a bare ionisation energy of 6.65 eV for Sc₂O₃ and Sc–F nearest across (its joined cell's furthest atom, of F, moved 1.17 Å; less sure, for a rearranged bare slab)"], "bonding": "shortest distance across 2.05 Å (Sc–F, the film's atom first); contacts within 1.17 times their covalent radii and 0.7 Å of both atoms' shortest: Sc–F 4.6 per nm² at 2.05–2.25 Å, O–Pb 1.5 per nm² at 2.40 Å, O–Cs 3.1 per nm² at 3.20–3.29 Å, Sc–Cs 3.1 per nm² at 3.85–3.92 Å", "structure": {"cell_A": [[4.801, 6.79, 0.0], [-4.801, 6.79, 0.0], [0.0, 0.0, 53.76]], "symbols": "F Cs Pb F F F Cs Pb F F F Cs Pb F F F Cs Pb F F F Cs Pb F F F Cs Pb F F F Cs Pb F F F Cs Pb F F F Cs Pb F F F Cs Pb F F F Cs Pb F F F Cs Pb F F O Sc O O Sc Sc O Sc O O Sc O O O Sc Sc O O O Sc O Sc O O Sc Sc O Sc O O Sc O O O Sc Sc O O O Sc O Sc O O Sc Sc O Sc O O Sc O O O Sc Sc O O O Sc O Sc O O Sc Sc O Sc O O Sc O O O Sc Sc O O O Sc O Sc O O Sc Sc O Sc O O Sc O O O Sc Sc O O O Sc O Sc O O Sc Sc O Sc O O Sc O O O Sc Sc O O O Sc", "substrate_atoms": 60, "positions_from_the_learned_potential_A": [[-2.4, 9.16, 6.83], [-0.0, 3.56, 7.85], [-2.41, 7.04, 7.56], [0.0, 0.37, 7.94], [2.39, 5.19, 9.26], [-2.4, 8.14, 9.48], [0.0, 0.02, 11.0], [2.41, 3.43, 10.95], [0.02, 3.49, 11.15], [-2.4, 8.49, 12.63], [2.4, 5.09, 12.63], [0.0, 3.4, 14.33], [-2.4, 6.79, 14.33], [0.0, 0.0, 14.33], [2.4, 5.09, 16.03], [-2.4, 8.49, 16.03], [0.0, 0.0, 17.73], [2.4, 3.4, 17.73], [0.0, 3.4, 17.73], [-2.4, 8.49, 19.42], [2.4, 5.09, 19.42], [-0.12, 3.45, 21.2], [-2.37, 6.82, 21.12], [-4.73, 6.83, 20.83], [2.31, 5.24, 23.01], [-2.55, 8.68, 22.69], [-4.73, 6.79, 24.0], [2.23, 3.65, 24.75], [0.07, 2.48, 25.35], [0.74, 5.29, 25.45], [2.4, 9.16, 6.83], [-0.0, 10.35, 7.85], [2.4, 7.04, 7.56], [0.0, 7.16, 7.94], [-2.42, 5.19, 9.26], [2.4, 8.14, 9.48], [0.0, 6.81, 11.0], [-2.39, 3.43, 10.95], [0.02, 10.28, 11.15], [2.4, 8.49, 12.63], [-2.4, 5.09, 12.63], [-0.0, 10.19, 14.33], [2.4, 6.79, 14.33], [0.0, 6.79, 14.33], [-2.4, 5.09, 16.03], [2.4, 8.49, 16.03], [0.0, 6.79, 17.73], [-2.4, 3.4, 17.73], [-0.0, 10.19, 17.73], [2.4, 8.49, 19.42], [-2.4, 5.09, 19.42], [0.0, 10.35, 21.1], [2.45, 6.84, 21.09], [0.06, 7.02, 20.89], [-2.58, 4.86, 22.75], [2.63, 8.58, 22.73], [0.12, 7.54, 23.87], [-2.56, 3.72, 25.04], [-0.11, 10.54, 24.45], [-1.93, 5.87, 25.27], [0.92, 8.94, 46.93], [2.12, 4.26, 46.7], [0.76, 5.73, 46.85], [-3.31, 5.5, 46.75], [-2.73, 7.34, 46.48], [2.1, 7.37, 46.52], [-1.91, 9.17, 46.74], [2.11, 10.44, 46.33], [-1.3, 2.09, 46.35], [3.4, 5.68, 46.35], [-0.32, 8.84, 45.31], [-4.04, 7.56, 45.03], [1.25, 3.85, 44.97], [-1.43, 7.07, 45.01], [0.06, 5.64, 44.9], [0.05, 12.41, 44.96], [-1.42, 4.26, 44.72], [1.21, 7.43, 44.72], [0.76, 10.5, 44.76], [-0.33, 2.47, 44.62], [3.39, 5.57, 43.46], [-2.65, 7.58, 43.33], [-1.27, 9.19, 43.38], [3.04, 8.88, 43.17], [2.13, 3.94, 43.08], [-2.68, 3.95, 43.1], [-3.6, 5.79, 43.05], [2.1, 7.1, 42.85], [0.72, 5.49, 42.86], [0.87, 2.3, 42.78], [-0.27, 12.2, 41.61], [-1.33, 4.18, 41.51], [-1.79, 7.25, 41.49], [0.87, 10.42, 41.46], [-0.63, 9.04, 41.35], [-0.6, 2.25, 41.35], [0.87, 7.65, 41.24], [-1.8, 10.81, 41.2], [3.48, 7.11, 41.19], [-0.27, 5.87, 41.08], [0.88, 2.18, 39.9], [-2.7, 4.17, 39.83], [-4.09, 5.79, 39.81], [1.2, 5.49, 39.64], [2.13, 7.34, 39.57], [-2.67, 7.34, 39.57], [3.05, 9.19, 39.5], [2.15, 3.72, 39.31], [-1.26, 8.89, 39.33], [-1.42, 5.71, 39.24], [-0.28, 2.01, 38.05], [0.78, 7.57, 37.95], [1.25, 10.65, 37.94], [3.39, 7.03, 37.9], [0.09, 12.43, 37.79], [0.05, 5.64, 37.79], [-1.42, 11.05, 37.68], [-3.55, 7.42, 37.65], [0.78, 3.71, 37.63], [-0.28, 9.27, 37.53], [-1.42, 5.57, 36.34], [2.15, 7.57, 36.27], [-1.27, 2.39, 36.26], [-1.75, 8.88, 36.09], [-2.67, 3.94, 36.01], [2.13, 3.94, 36.01], [1.2, 5.8, 35.94], [-2.7, 7.11, 35.75], [0.72, 12.28, 35.77], [0.87, 9.1, 35.69], [-0.27, 5.41, 34.5], [-1.33, 10.97, 34.4], [3.01, 7.25, 34.38], [0.87, 3.63, 34.35], [-0.63, 2.25, 34.24], [-0.6, 9.04, 34.24], [-3.93, 7.65, 34.13], [-1.8, 4.02, 34.09], [-1.32, 7.11, 34.08], [-0.27, 12.66, 33.97], [0.88, 8.97, 32.79], [2.1, 4.17, 32.72], [0.72, 5.79, 32.7], [-3.6, 5.49, 32.53], [-2.67, 7.34, 32.46], [2.13, 7.34, 32.46], [-1.75, 9.19, 32.39], [2.15, 10.51, 32.2], [-1.26, 2.1, 32.22], [3.38, 5.71, 32.13], [-0.25, 8.8, 30.99], [-4.04, 7.57, 30.87], [1.23, 3.86, 30.84], [-1.41, 7.03, 30.81], [0.09, 5.65, 30.7], [0.06, 12.41, 30.72], [-1.42, 4.25, 30.57], [1.26, 7.41, 30.52], [0.8, 10.49, 30.53], [-0.29, 2.47, 30.46], [3.35, 5.55, 29.25], [-2.65, 7.56, 29.22], [-1.3, 9.26, 29.28], [3.04, 8.85, 28.98], [2.06, 3.96, 28.91], [-2.65, 3.95, 28.85], [-3.6, 5.79, 28.89], [2.07, 7.11, 28.55], [0.66, 5.49, 28.67], [0.88, 2.3, 28.61], [-0.34, 12.15, 27.56], [-1.29, 4.08, 27.26], [-1.78, 7.39, 27.4], [0.85, 10.52, 27.22], [-0.59, 9.05, 27.42], [-0.54, 2.19, 27.28], [0.81, 7.64, 27.08], [-1.83, 10.73, 27.01], [3.71, 7.08, 26.96], [-0.47, 5.94, 26.97]], "relaxed_positions_A": [[-2.4, 9.16, 6.83], [-0.0, 3.56, 7.85], [-2.41, 7.04, 7.56], [0.0, 0.37, 7.94], [2.39, 5.19, 9.26], [-2.4, 8.14, 9.48], [0.0, 0.02, 11.0], [2.41, 3.43, 10.95], [0.02, 3.49, 11.15], [-2.4, 8.49, 12.63], [2.4, 5.09, 12.63], [0.0, 3.4, 14.33], [-2.4, 6.79, 14.33], [0.0, 0.0, 14.33], [2.4, 5.09, 16.03], [-2.4, 8.49, 16.03], [0.0, 0.0, 17.73], [2.4, 3.4, 17.73], [0.0, 3.4, 17.73], [-2.4, 8.49, 19.42], [2.4, 5.09, 19.42], [-0.09, 3.43, 21.14], [-2.37, 6.83, 21.1], [-4.73, 6.86, 20.82], [2.31, 5.26, 23.03], [-2.55, 8.68, 22.64], [-4.74, 6.8, 23.99], [2.21, 3.65, 24.73], [0.05, 2.5, 25.33], [0.73, 5.27, 25.42], [2.4, 9.16, 6.83], [-0.0, 10.35, 7.85], [2.4, 7.04, 7.56], [0.0, 7.16, 7.94], [-2.42, 5.19, 9.26], [2.4, 8.14, 9.48], [0.0, 6.81, 11.0], [-2.39, 3.43, 10.95], [0.02, 10.28, 11.15], [2.4, 8.49, 12.63], [-2.4, 5.09, 12.63], [0.0, 10.19, 14.33], [2.4, 6.79, 14.33], [0.0, 6.79, 14.33], [-2.4, 5.09, 16.03], [2.4, 8.49, 16.03], [0.0, 6.79, 17.73], [-2.4, 3.4, 17.73], [0.0, 10.19, 17.73], [2.4, 8.49, 19.42], [-2.4, 5.09, 19.42], [0.01, 10.33, 21.07], [2.44, 6.85, 21.08], [0.07, 7.05, 20.86], [-2.59, 4.84, 22.76], [2.62, 8.6, 22.72], [0.11, 7.52, 23.85], [-2.54, 3.71, 24.93], [-0.08, 10.55, 24.44], [-1.93, 5.85, 25.24], [0.91, 8.94, 46.92], [2.11, 4.26, 46.69], [0.75, 5.73, 46.84], [-3.32, 5.5, 46.74], [-2.74, 7.34, 46.48], [2.1, 7.37, 46.51], [-1.92, 9.17, 46.73], [2.1, 10.44, 46.32], [-1.31, 2.09, 46.35], [3.39, 5.68, 46.35], [-0.33, 8.85, 45.3], [-4.05, 7.56, 45.02], [1.24, 3.85, 44.97], [-1.44, 7.07, 45.0], [0.05, 5.64, 44.89], [0.04, 12.41, 44.95], [-1.43, 4.26, 44.71], [1.2, 7.43, 44.71], [0.75, 10.5, 44.75], [-0.34, 2.47, 44.62], [3.38, 5.57, 43.45], [-2.66, 7.58, 43.33], [-1.28, 9.19, 43.37], [3.03, 8.88, 43.17], [2.12, 3.94, 43.08], [-2.69, 3.95, 43.09], [-3.61, 5.79, 43.05], [2.09, 7.1, 42.84], [0.71, 5.5, 42.86], [0.86, 2.3, 42.77], [-0.28, 12.2, 41.6], [-1.34, 4.18, 41.5], [-1.8, 7.25, 41.49], [0.87, 10.42, 41.45], [-0.64, 9.04, 41.34], [-0.61, 2.25, 41.34], [0.86, 7.65, 41.23], [-1.81, 10.81, 41.2], [3.47, 7.11, 41.18], [-0.28, 5.87, 41.08], [0.87, 2.18, 39.89], [-2.71, 4.17, 39.82], [-4.1, 5.79, 39.81], [1.19, 5.49, 39.63], [2.12, 7.34, 39.56], [-2.68, 7.34, 39.56], [3.04, 9.19, 39.5], [2.14, 3.72, 39.3], [-1.27, 8.89, 39.32], [-1.43, 5.71, 39.23], [-0.29, 2.02, 38.05], [0.77, 7.57, 37.95], [1.24, 10.65, 37.93], [3.38, 7.03, 37.89], [0.08, 12.43, 37.78], [0.04, 5.64, 37.79], [-1.43, 11.05, 37.68], [-3.56, 7.42, 37.64], [0.77, 3.71, 37.63], [-0.28, 9.27, 37.52], [-1.43, 5.57, 36.34], [2.14, 7.57, 36.27], [-1.28, 2.39, 36.25], [-1.76, 8.88, 36.08], [-2.68, 3.94, 36.01], [2.12, 3.95, 36.01], [1.19, 5.8, 35.94], [-2.71, 7.11, 35.75], [0.71, 12.28, 35.76], [0.86, 9.1, 35.68], [-0.28, 5.41, 34.49], [-1.34, 10.97, 34.39], [3.0, 7.25, 34.38], [0.87, 3.63, 34.34], [-0.64, 2.25, 34.23], [-0.61, 9.04, 34.23], [-3.94, 7.65, 34.12], [-1.81, 4.02, 34.09], [-1.33, 7.11, 34.07], [-0.28, 12.66, 33.97], [0.87, 8.97, 32.78], [2.09, 4.17, 32.71], [0.71, 5.79, 32.7], [-3.61, 5.49, 32.52], [-2.68, 7.34, 32.45], [2.12, 7.34, 32.45], [-1.76, 9.19, 32.38], [2.14, 10.51, 32.19], [-1.27, 2.1, 32.21], [3.37, 5.71, 32.12], [-0.26, 8.8, 30.98], [-4.04, 7.57, 30.86], [1.23, 3.86, 30.83], [-1.42, 7.02, 30.81], [0.08, 5.65, 30.68], [0.05, 12.42, 30.7], [-1.43, 4.25, 30.57], [1.25, 7.42, 30.51], [0.79, 10.49, 30.53], [-0.3, 2.48, 30.45], [3.35, 5.54, 29.23], [-2.65, 7.56, 29.2], [-1.3, 9.25, 29.26], [3.03, 8.85, 28.97], [2.06, 3.96, 28.9], [-2.66, 3.95, 28.84], [-3.6, 5.8, 28.89], [2.07, 7.11, 28.53], [0.66, 5.49, 28.66], [0.87, 2.3, 28.59], [-0.34, 12.15, 27.54], [-1.29, 4.09, 27.28], [-1.79, 7.38, 27.39], [0.84, 10.5, 27.25], [-0.6, 9.05, 27.38], [-0.56, 2.2, 27.26], [0.8, 7.64, 27.06], [-1.84, 10.74, 26.99], [3.7, 7.08, 26.95], [-0.48, 5.93, 26.95]], "largest_force_eV_per_A": 0.068}, "notes_on_the_results": {"warnings": ["CsPbF₃'s bare levels, and so the dipole, are those of its partly filled plane, and may be far from a real surface's. So may the line-up, where the crystals hardly bond.", "In the slab of Sc₂O₃, the elements' potentials have shifted from the bulk's by amounts that differ by 0.27 eV, and their mean places its edges.", "The joined cell has rearranged, moving an atom of F in CsPbF₃ by 1.9 Å, and another search could end elsewhere.", "Alone, the slab of CsPbF₃ has rearranged, moving an atom of F by 1.3 Å. Its bare levels are that slab's, and the work is measured against it.", "The comparison with measurements had no search of the whole zone, and took every spin–orbit shift from r²SCAN, so it doesn't test how the edges of CsPbF₃ are found here."]}, "run_times": ["structure search with the learned potential PET-MAD and D3 (180 atoms): 376 s on 16 vCPUs (Intel Xeon).", "r²SCAN+rVV10 potentials and edges of a bulk crystal in our DFT code, 2 runs (5 to 40 atoms): 5 to 10 s each on 16 vCPUs (AMD EPYC, Intel Xeon).", "HSE06 band edges of a bulk crystal in our DFT code (5 atoms): 5 s on 16 vCPUs (AMD EPYC).", "HSE06 band edges of a bulk crystal in our DFT code (40 atoms): 41 s on 60 vCPUs (AMD EPYC).", "r²SCAN+rVV10 relaxation of a slab in our DFT code, 5 runs (60 to 180 atoms): 41 to 751 s each on 16 vCPUs (Intel Xeon).", "r²SCAN+rVV10 single point of a slab in our DFT code, 5 runs (60 to 180 atoms): 60 to 399 s each on 16 vCPUs (Intel Xeon).", "HSE06 band edges of CsPbF₃, at listed points and over the zone, in our DFT code (5 atoms): 9 s on 16 vCPUs (AMD EPYC).", "HSE06 band edges of CsPbF₃ over the zone, without and with spin–orbit coupling, each started from r²SCAN, in our DFT code (5 atoms): 24 s on 16 vCPUs (Intel Xeon).", "HSE06 band edges of Sc₂O₃, at listed points and over the zone, in our DFT code (40 atoms): 25 s on 16 vCPUs (AMD EPYC)."]}